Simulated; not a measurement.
{"subject": "a clean grain boundary", "material": "TiN (rock salt)", "boundary": "Σ59 (7-13)[11-2] symmetric tilt boundary", "method": "Plane-wave PAW DFT in our DFT code, at 0 K, without vibrations or spin–orbit coupling. The cell is a periodic bicrystal of 88 atoms, with two equivalent boundaries about 13 Å apart. r²SCAN relaxed its atoms (to 0.01 eV/Å, from a shaken start in place of the program's test for saddles) and its third vector, with the other two held at r²SCAN's bulk lattice. The boundary's energy is the bicrystal's excess over the perfect crystal, on the same k-points in the plane. The work of separation is the energy to part one boundary into two faces in 2 times its repeat, so it has no plastic work and no larger reconstruction. The faces are as the cut leaves them, and may keep part of the boundary. They may also be rough, or rebuild within that repeat as they relax. r²SCAN relaxed the faces on a coarser mesh, and their energy is on one as fine as the bicrystal's. The values in PBEsol and RPBE are single points on r²SCAN's structures, scaled evenly to each method's own bulk volume. The bicrystal's mesh has 92 k-points, a Gaussian smearing of 0.15 eV is extrapolated to none, and the smooth cutoff's middle is 510 eV in r²SCAN, 480 eV in PBEsol and 480 eV in RPBE. The search for lower electronic states was on for these energies.", "search": "Potentials only proposed the structures. 346 trials, many with annealing, varied the grains' slide and the boundary's number of atoms, in repeats of up to 2 coincidence cells, at the crystal's own composition. Most ran on the learned potential NEP89, and the learned potential PET-MAD ranked the best. The first two searches, which were independent, ended on the same energy. r²SCAN relaxed 4 candidates, and this is the lowest that ended soundly, or the simplest within 0.003 J/m² plus 0.7% of it. The cut is the weakest that the potential found in 638 trials, in the boundary's own repeat and a larger one. It tried flat and wavy cuts, and others from annealing which side each atom goes to, on a fitted count of broken bonds.", "lab_check": "Our energies of conducting compounds' boundaries have no lab check, as we found no usable measurement.", "our_tests": "These are of samples from all our crystals. Of 62 boundaries searched again, about three times as long and from other seeds, 4 fell by 3 to 5% in energy and no other by over 1%. In 30, grains 1.7 times as thick changed the energy by 1.3% on average (at most 6.5%), and the excess volume by 0.03 Å (10% of its mean). Relaxing 13 again, with no symmetry and the program's own tolerances and test for saddles, left 12 within 0.5%, while one grain of the other transformed. On six, VASP's r²SCAN was within 3% of our DFT code's in the work of separation, and in the energy within 4%, or 0.003 J/m² for a twin of 0.02.", "doubts": ["Its work of separation is an upper bound, as a larger repeat or a further search may find a weaker cut."], "geometry": {"relation": "The upper grain is the lower one turned by 180° about the boundary's normal.", "disorientation_deg": 46.0, "lower_grain's_directions": {"x": "[11-2]", "y": "[-1 17 8]"}, "r²SCAN_lattice_constants_A": [4.232, 4.232, 4.232], "in_series": ["symmetric tilt about [11-2], at 85.1° (the tilt angle, which is 0° on (1-10))"]}, "boundary_energy_J_m2": {"r²SCAN": 2.376, "PBEsol": 2.514, "RPBE": 1.982}, "work_of_separation_J_m2": {"r²SCAN": 2.27, "PBEsol": 2.35, "RPBE": 1.54}, "agreement": "The methods agree on the sign of the boundary's energy, and span 22% of r²SCAN's value. The methods agree on the sign of the work of separation, and span 36% of r²SCAN's value.", "r²SCAN_plain_faces": {"about": "r²SCAN relaxed the perfect crystal's slab, 14 Å thick or more and in its smallest repeat, at the flat cut on this plane that the potential found weakest. Where the grains' planes differ, it's the mean of their two slabs. The work to those faces is the work of that cleaving less the boundary's energy.", "work_of_cleaving_the_perfect_crystal_J_m2": 4.77, "work_of_separation_to_those_faces_J_m2": 2.39}, "r²SCAN_form": {"about": "A bond joins unlike atoms within 2.64 Å, so any between like atoms go uncounted. An atom is disturbed if its nearest shells, of twelve or more atoms, lie, as a root mean square, over a tenth of the shortest bond from their places in either grain. A hole's radius is the distance from its middle to the nearest nucleus. Counts are for one boundary.", "excess_volume_A3_per_A2": 0.65, "repeat_in_coincidence_cells": 1, "repeat's_area_A2": 34.4, "the_boundary's_plane_is": "no mirror or glide plane", "disturbed_atoms_per_nm2": 58.1, "net_bonds_missing_per_nm2": 20.4, "bonds_cut_in_separation_per_nm2": 18.9, "shortest_distances_A": {"bicrystal": {"N–N": 2.56, "N–Ti": 1.96, "Ti–Ti": 2.8}, "bulk": {"N–N": 2.99, "N–Ti": 2.12, "Ti–Ti": 2.99}}, "roomiest_hole's_radius_A": {"bicrystal": 2.11, "bulk": 1.83}}, "r²SCAN_sites": {"about": "The 12 most disturbed of the boundary's unlike sites, and then the bulk's.", "columns": ["element", "height_over_the_boundary_A", "in_each_repeat", "bonds", "shortest_bond_A", "mean_bond_A", "voronoi_volume_A3", "bader_charge_e"], "rows": [["Ti", 0.42, 1, 4, 1.98, 1.99, 11.3, 1.61], ["N", 0.45, 1, 5, 1.99, 2.1, 11.3, -1.72], ["N", -0.85, 1, 4, 1.98, 2.01, 11.5, -1.58], ["Ti", 0.4, 1, 6, 1.99, 2.22, 11.3, 1.82], ["N", 0.88, 1, 5, 1.99, 2.16, 11.6, -1.83], ["Ti", -1.06, 1, 4, 1.97, 2.04, 11.6, 1.52], ["N", -1.25, 1, 5, 2.0, 2.08, 11.3, -1.78], ["Ti", 1.42, 1, 5, 1.99, 2.09, 11.2, 1.8], ["N", 1.69, 1, 5, 2.03, 2.06, 10.1, -1.68], ["Ti", -1.45, 1, 6, 2.07, 2.13, 9.7, 1.92], ["Ti", 1.92, 1, 5, 2.03, 2.09, 11.0, 1.66], ["Ti", -2.29, 1, 5, 1.96, 2.08, 10.7, 1.71], ["Ti", "bulk", null, 6, 2.12, 2.12, 9.5, 1.83], ["N", "bulk", null, 6, 2.12, 2.12, 9.5, -1.83]]}, "r²SCAN_other_forms": [{"repeat_in_coincidence_cells": 1, "boundary_energy_J_m2": 2.546, "excess_volume_A3_per_A2": 1.09}, {"repeat_in_coincidence_cells": 2, "boundary_energy_J_m2": 2.588, "excess_volume_A3_per_A2": 0.7}], "r²SCAN_structure": {"about": "The relaxed bicrystal, in Cartesian Å. One boundary lies at z = 12.77, and the other at about 0.", "cell": [[5.183, 0.0, 0.0], [0.864, 6.636, 0.0], [0.0, 0.0, 25.549]], "atoms": ["Ti 3.17 2.47 0.40", "Ti 4.96 6.10 0.42", "N 4.20 4.26 0.45", "N 2.42 0.46 0.88", "Ti 2.54 5.10 1.42", "N 1.70 3.23 1.69", "Ti 0.85 1.35 1.92", "N 5.97 6.04 2.12", "Ti 5.17 4.07 2.38", "N 4.27 2.21 2.65", "Ti 3.41 0.36 2.98", "N 3.40 5.04 3.22", "Ti 2.59 3.10 3.54", "N 1.67 1.20 3.78", "Ti 1.63 5.92 4.04", "N 0.81 4.02 4.34", "Ti 5.15 2.12 4.64", "N 4.26 0.20 4.90", "Ti 4.24 4.92 5.14", "N 3.41 3.01 5.47", "Ti 2.53 1.10 5.68", "N 2.53 5.82 5.99", "Ti 1.67 3.92 6.30", "N 0.81 2.00 6.54", "Ti 5.15 0.09 6.86", "N 5.13 4.80 7.09", "Ti 4.25 2.89 7.37", "N 3.40 0.99 7.65", "Ti 3.45 5.70 7.92", "N 2.55 3.80 8.21", "Ti 1.67 1.89 8.43", "N 1.67 6.61 8.74", "Ti 0.79 4.67 9.04", "N 5.14 2.79 9.33", "Ti 4.27 0.93 9.68", "N 4.29 5.61 9.88", "Ti 3.36 3.65 10.20", "N 2.51 1.76 10.35", "Ti 2.56 6.51 10.48", "N 1.73 4.58 11.03", "Ti 0.85 2.64 11.33", "N 5.20 0.73 11.52", "Ti 5.28 5.44 11.72", "N 4.34 3.69 11.92", "Ti 2.87 4.16 13.18", "Ti 1.09 0.53 13.19", "N 1.85 2.37 13.22", "N 3.62 6.18 13.65", "Ti 3.51 1.54 14.20", "N 4.34 3.41 14.47", "Ti 5.20 5.28 14.70", "N 0.08 0.59 14.89", "Ti 0.88 2.57 15.15", "N 1.78 4.42 15.42", "Ti 2.63 6.27 15.75", "N 2.65 1.60 15.99", "Ti 3.46 3.53 16.31", "N 4.38 5.44 16.55", "Ti 4.42 0.71 16.81", "N 5.23 2.62 17.12", "Ti 0.90 4.51 17.41", "N 1.79 6.43 17.67", "Ti 1.81 1.71 17.92", "N 2.64 3.63 18.24", "Ti 3.52 5.54 18.45", "N 3.51 0.81 18.77", "Ti 4.38 2.72 19.07", "N 5.24 4.63 19.31", "Ti 0.90 6.55 19.63", "N 0.91 1.83 19.86", "Ti 1.79 3.75 20.15", "N 2.64 5.65 20.42", "Ti 2.60 0.94 20.69", "N 3.50 2.83 20.98", "Ti 4.37 4.75 21.20", "N 4.38 0.03 21.51", "Ti 5.25 1.96 21.81", "N 0.90 3.85 22.10", "Ti 1.78 5.71 22.46", "N 1.75 1.02 22.66", "Ti 2.69 2.99 22.97", "N 3.54 4.87 23.13", "Ti 3.49 0.13 23.26", "N 4.32 2.06 23.80", "Ti 5.20 3.99 24.10", "N 0.85 5.90 24.30", "Ti 0.76 1.19 24.49", "N 1.70 2.95 24.70"]}, "notes_on_the_results": {"doubts": ["In r²SCAN, PBEsol and RPBE the cleaved cell is spin-polarised."]}, "run_times": ["search for the boundary's low forms, on the learned potential NEP89 (in LAMMPS) and the learned potential PET-MAD, 2 runs: 356 to 360 s each on 16 vCPUs (AMD EPYC).", "r²SCAN relaxation of the bulk, in our DFT code (2 atoms): 16 s on 16 vCPUs (AMD EPYC).", "r²SCAN relaxation of one form of the boundary, with single points of it and of the perfect crystal, in our DFT code, 3 runs (88 to 96 atoms): 404 to 665 s each on 16 vCPUs (AMD EPYC).", "r²SCAN relaxation of one form of the boundary, with single points of it and of the perfect crystal, in our DFT code (180 atoms): 567 s on 32 vCPUs (AMD EPYC).", "r²SCAN single points of the bicrystal and the perfect crystal, in our DFT code, 2 runs (88 atoms): 1,305 to 1,405 s each on 16 vCPUs (AMD EPYC 9755, Intel Xeon).", "search for the weakest cut, on the learned potential PET-MAD, 2 runs (88 to 176 atoms): 88 to 133 s each on 16 vCPUs (AMD EPYC).", "r²SCAN relaxation and single point of the cleaved cell, in our DFT code (88 atoms): 2,626 s on 32 vCPUs (AMD EPYC 9755).", "search for the weakest cut, by annealing on broken bonds and then on the learned potential PET-MAD, 2 runs (88 to 176 atoms): 173 to 213 s each on 16 vCPUs (AMD EPYC, Intel Xeon).", "r²SCAN relaxation and single point of the cleaved cell, in our DFT code (176 atoms): 228 s on one H100.", "PBEsol relaxation of the bulk, in our DFT code (2 atoms): 14 s on 16 vCPUs (AMD EPYC).", "PBEsol single points of the bicrystal and the perfect crystal, in our DFT code (88 atoms): 955 s on 16 vCPUs (Intel Xeon Platinum 8259CL).", "PBEsol single point of the cleaved cell, in our DFT code (176 atoms): 57 s on one H100.", "RPBE relaxation of the bulk, in our DFT code (2 atoms): 17 s on 16 vCPUs (AMD EPYC).", "RPBE single points of the bicrystal and the perfect crystal, in our DFT code (88 atoms): 917 s on 16 vCPUs (AMD EPYC 9755).", "RPBE single point of the cleaved cell, in our DFT code (176 atoms): 77 s on one H100.", "r²SCAN single points of the bicrystal and the perfect crystal, in our DFT code (180 atoms): 2,748 s on 32 vCPUs (Intel Xeon).", "search for the perfect crystal's weakest flat cut, on the learned potential PET-MAD (52 atoms): 38 s on 8 vCPUs (AMD EPYC).", "r²SCAN relaxation and single point of the cleaved cell, in our DFT code (52 atoms): 736 s on 16 vCPUs (AMD EPYC 9R45)."]}